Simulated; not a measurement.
{"material": "P6₃/mmc Zn(0001) on I4mm BaSrTi₂O₆(110) [perovskite (100)]", "family": "metals on semiconductors and insulators", "design": {"substrate": "BaSrTi2O6", "film": "Zn", "fit": 1}, "method": "One abrupt interface between two stoichiometric slabs in vacuum, at 0 K, with the film strained to the substrate. Indices are on the axes of each space group's standard setting. Each crystal was relaxed beforehand in r²SCAN+rVV10 in VASP. The learned potential PET-MAD ranked its faces and endings, and with D3 chose the arrangement, and but for magnetic metals and some other magnets set the film's thinning and inner displacements and each slab's far face, which DFT holds as they are. r²SCAN+rVV10 in our DFT code (PAW, 480 eV, dipole correction) relaxed up to 6 Å on each side of the interface, and the same atoms of each slab alone, for up to three pairs of endings. The values are those of the pair with the highest work of separation less the cost of its two cuts, which is the potential's less what the bare slabs gain in DFT. Band edges are those of the unstrained bulk crystals in HSE06, plus any spin–orbit shift from r²SCAN in VASP, lined up by the atoms' potentials in each slab's middle, and followed to the interface along any field there.", "check_against_measurements": {"summary": "The barriers were compared with published measurements on 249 pairs, whatever face was measured and with a pair's two barriers related by its measured gap, and were 0.45 eV off for electrons and 0.53 for holes (root mean square), with the largest misses on wide gaps. Their differences between two substrates under one metal beat predicting none, though for electrons only narrowly without the gaps of over 5 eV, but those between two metals on one substrate didn't: they were 0.44 eV off against 0.38, though 70% of those measured at 0.2 eV or more had the right sign. The works were compared with those of 62 pairs, mostly from liquid drops on ceramics or glass and then raised by 28% (the median by which the solid metals' calculated surface energies exceed their liquids' measured surface tensions), and were 0.76 J/m² too high on average, most of all on nitrides, SiC and diamond, and their differences were worse than predicting none (1.04 against 0.54 J/m²). The dipole is unchecked. Where two metals' barriers were calculated to differ by 0.65 eV or more, the measured difference was typically a third of that, so a ranking of metals is the calculation's, and may not hold in real contacts. The 25 electron barriers that were calculated at 0.6 eV or less, with 1.5 eV or more for holes, were 0.5 eV too low on average. About a fifth of the library was added after this comparison: most of its magnets, ordered alloys and semimetals, every crystal of over 24 atoms, and those with Pr, Nd or a noble gas. Eleven electron barriers with those metals, seven of them Cr's, were then 0.77 eV off, or 0.43 without Cr on BN, which was 2.2 eV too low. Three more were stopped unfinished.", "properties": {"electron barrier": {"bar": "missed, with an error in a change of substrate of 0.63 eV, against a bar of 0.40 and 1.31 for predicting no change", "least_change_taken_as_resolved": "0.65 eV"}, "hole barrier": {"bar": "missed, with an error in a change of substrate of 0.80 eV, against a bar of 0.40 and 1.71 for predicting no change", "least_change_taken_as_resolved": "0.8 eV"}}, "failed": {"a barrier's change between two metals on one substrate": "an error of 0.44 eV, against a bar of 0.40 and 0.38 for predicting no change", "work of separation": "an error in a change of 1.04 J/m², against a bar of 0.45 and 0.54 for predicting no change"}}, "warnings": ["BaSrTi₂O₆ is a small ordered cell, which stands for a crystal whose mixed atoms are usually disordered. Its gap and band edges may differ from a random one's by a few tenths of an eV.", "Nothing tests how far the two crystals would react in time, or whether this interface could be grown. Other faces, endings or oxygen contents can give very different values."], "caution": "Some of these results are doubtful; see the notes after them.", "substrate": {"formula": "BaSrTi2O6", "space_group": "I4mm", "lattice_lengths_A": [5.577, 5.577, 7.928], "face": "(110)", "cells_in_the_ending": 1, "outer_planes_before_relaxing": "BaSrO₂, Ti₂O₄ at 2.0 Å", "on_the_relaxed_bare_face": "each element's outermost atom lies at a depth of 0.0 Å for Ba, 0.0 Å for O, 0.3 Å for Sr and 1.9 Å for Ti", "hse06_gap_eV": 3.31, "r2scan_rvv10_gap_without_spin_orbit_coupling_eV": 2.23, "spin_orbit_coupling_included": true, "bare_ionisation_energy_eV": 4.18, "bare_electron_affinity_eV": 0.87}, "film": {"formula": "Zn", "space_group": "P6_3/mmc", "lattice_lengths_A": [2.628, 2.628, 4.727], "face": "(0001)", "cells_in_the_ending": 1, "outer_planes_before_relaxing": "Zn, Zn at 2.4 Å", "note": "The lattice lengths are the unstrained crystal's, and the bare levels the strained film's.", "bare_work_function_eV": 4.36}, "fit": "15 cells of Zn(0001) on 3 of BaSrTi₂O₆(110), with [11-20] along [001], in 93.8 Å² and 225 atoms; the film is strained by +4.0% and +0.6% in the plane and −5.0% along its normal", "values": {"electron_barrier_eV": 1.24, "hole_barrier_eV": 2.07, "work_of_separation_J_per_m2": 0.66, "shortest_distance_across_A": 1.95, "interface_dipole_eV": 2.25}, "standard_errors": {"work_of_separation_J_per_m2": 0.01, "electron_barrier_eV": 0.54, "hole_barrier_eV": 0.54, "interface_dipole_eV": 1.03, "shortest_distance_across_A": 0.05}, "definitions": {"electron_barrier_eV": "The substrate's conduction edge less the Fermi level.", "hole_barrier_eV": "The Fermi level less the substrate's valence edge.", "work_of_separation_J_per_m2": "The energy to part the interface into two relaxed slabs, with the film still strained.", "shortest_distance_across_A": "The shortest distance between an atom of the substrate and one of the film.", "interface_dipole_eV": "How far joining raises the film's levels against the substrate's, from where a common vacuum level puts them.", "standard_errors": "Rough allowances for tied endings, a field in a slab, charge in r²SCAN's bands or a semimetal's gap on the k-mesh. They aren't statistical, and leave out the method's own error."}, "search": ["the learned potential PET-MAD, with D3's dispersion, relaxed 32 placings of 2 pairs of endings, and has a work of separation of 0.77 J/m² for this one", "BaSrTi₂O₆ ends, before relaxing and in one cell of its face, in BaSrO₂, Ti₂O₄ at 2.0 Å", "Zn ends, before relaxing and in one cell of its face, in Zn, Zn at 2.4 Å", "BaSrTi₂O₆'s indices are on its ordered cell's axes, and its (110) is the (100) face of its parent perovskite"], "other_endings": ["in the same DFT with BaSrTi₂O₆ ending in Ti₂O₄, BaSrO₂ at 2.0 Å, which ranks 0.02 J/m² behind: electron barrier 0.16 eV, hole barrier 3.14 eV, dipole +0.19 eV and work of separation 0.65 J/m², with a bare ionisation energy of 7.31 eV for BaSrTi₂O₆ and Zn–O nearest across (its joined cell's furthest atom, of Zn, moved 0.86 Å; less sure, for charge in r²SCAN's own bands)", "another pair of endings ties with the first, in this ranking or in the potential's alone, so its values could have come first"], "bonding": "shortest distance across 1.95 Å (Zn–O, the film's atom first); contacts within 1.17 times their covalent radii and 0.7 Å of both atoms' shortest: Zn–O 2.1 per nm² at 1.95–1.96 Å, Zn–Ba 9.6 per nm² at 3.37–3.93 Å, Zn–Sr 3.2 per nm² at 3.46–3.54 Å", "structure": {"cell_A": [[-5.62, 5.591, 0.0], [-5.534, -11.183, 0.0], [0.0, 0.0, 43.2]], "symbols": "O Ti Ti O O O Ba Sr O O O Ti Ti O O O Ba Sr O O O Ti Ti O O O Ba Sr O O O Ti Ti O O O Ba Sr O O O Ti Ti O O O Ba Sr O O O Ti Ti O O O Ba Sr O O O Ti Ti O O O Ba Sr O O O Ti Ti O O O Ba Sr O O O Ti Ti O O O Ba Sr O O O Ti Ti O O O Ba Sr O O O Ti Ti O O O Ba Sr O O O Ti Ti O O O Ba Sr O O O Ti Ti O O O Ba Sr O O O Ti Ti O O O Ba Sr O O O Ti Ti O O O Ba Sr O O Zn Zn Zn Zn Zn Zn Zn Zn Zn Zn Zn Zn Zn Zn Zn Zn Zn Zn Zn Zn Zn Zn Zn Zn Zn Zn Zn Zn Zn Zn Zn Zn Zn Zn Zn Zn Zn Zn Zn Zn Zn Zn Zn Zn Zn Zn Zn Zn Zn Zn Zn Zn Zn Zn Zn Zn Zn Zn Zn Zn Zn Zn Zn Zn Zn Zn Zn Zn Zn Zn Zn Zn Zn Zn Zn", "substrate_atoms": 150, "positions_from_the_learned_potential_A": [[-4.3, -1.38, 6.67], [-2.73, 0.03, 6.79], [-5.51, -2.77, 6.78], [-1.53, -1.35, 6.69], [-4.28, -4.12, 6.68], [-7.13, 1.43, 6.67], [-5.6, 0.03, 8.59], [-2.76, -2.76, 8.51], [-5.68, 2.84, 8.64], [-2.83, -5.55, 8.65], [-7.08, 1.44, 10.61], [-5.53, -2.78, 10.64], [-2.75, 0.02, 10.64], [-4.27, -4.14, 10.63], [-1.47, -1.34, 10.62], [-4.27, -1.36, 10.63], [-2.81, -2.77, 12.58], [-5.6, 0.01, 12.58], [-2.82, -5.54, 12.58], [-5.66, 2.85, 12.58], [-4.24, -1.35, 14.55], [-2.79, -0.0, 14.55], [-5.58, -2.8, 14.55], [-1.45, -1.34, 14.55], [-4.23, -4.13, 14.55], [-7.05, 1.45, 14.56], [-5.62, 0.02, 16.53], [-2.79, -2.79, 16.53], [-5.66, 2.84, 16.53], [-2.82, -5.54, 16.53], [-7.05, 1.45, 18.49], [-5.58, -2.8, 18.5], [-2.79, -0.0, 18.5], [-4.23, -4.13, 18.5], [-1.45, -1.34, 18.5], [-4.24, -1.35, 18.5], [-2.8, -2.77, 20.44], [-5.63, 0.02, 20.45], [-2.84, -5.55, 20.42], [-5.65, 2.85, 20.43], [-4.22, -1.34, 22.46], [-2.81, 0.03, 22.45], [-5.6, -2.75, 22.48], [-1.44, -1.33, 22.47], [-4.22, -4.14, 22.42], [-7.03, 1.43, 22.4], [-5.67, 0.02, 24.39], [-2.79, -2.77, 24.2], [-5.68, 2.83, 24.34], [-2.8, -5.54, 24.31], [-4.33, 4.21, 6.67], [-8.29, -5.56, 6.79], [-5.53, 2.83, 6.78], [-7.1, -6.94, 6.69], [-4.31, 1.48, 6.68], [-1.54, 1.43, 6.67], [-5.54, -11.15, 8.59], [-8.32, -8.35, 8.51], [-5.62, -8.35, 8.64], [-2.86, 0.04, 8.65], [-1.49, 1.44, 10.61], [-5.56, 2.81, 10.64], [-8.31, -5.57, 10.64], [-4.3, 1.45, 10.63], [-7.04, -6.93, 10.62], [-4.3, 4.23, 10.63], [-2.83, 2.82, 12.58], [-0.01, 0.01, 12.58], [-2.85, 0.05, 12.58], [-5.6, -8.33, 12.58], [-4.27, 4.25, 14.55], [-8.36, -5.59, 14.55], [-5.6, 2.79, 14.55], [-7.01, -6.93, 14.55], [-4.26, 1.46, 14.55], [-1.46, 1.45, 14.56], [-0.02, 0.02, 16.53], [-2.82, 2.8, 16.53], [-5.6, -8.34, 16.53], [-2.84, 0.06, 16.53], [-1.46, 1.45, 18.49], [-5.6, 2.79, 18.5], [-8.36, -5.59, 18.5], [-4.26, 1.46, 18.5], [-7.01, -6.93, 18.5], [-9.8, -6.94, 18.5], [-8.38, -8.35, 20.46], [-11.13, -5.6, 20.46], [-2.83, 0.06, 20.5], [-5.61, -8.37, 20.5], [-4.26, 4.23, 22.45], [-8.35, -5.57, 22.5], [-5.61, 2.82, 22.51], [-6.99, -6.96, 22.49], [-4.23, 1.43, 22.49], [-1.46, 1.45, 22.57], [-11.15, -5.58, 24.41], [-8.38, -8.33, 24.25], [-5.52, -8.31, 24.53], [-2.87, -0.04, 24.54], [-4.27, -6.97, 6.67], [-8.32, 0.03, 6.79], [-5.48, -8.36, 6.78], [-7.12, -1.35, 6.69], [-9.87, -4.12, 6.68], [-7.1, -4.16, 6.67], [-5.57, -5.56, 8.59], [-8.35, -2.76, 8.51], [-5.65, -2.75, 8.64], [-8.42, -5.55, 8.65], [-7.05, -4.16, 10.61], [-5.5, -8.37, 10.64], [-8.34, 0.02, 10.64], [-9.86, -4.14, 10.63], [-7.07, -1.34, 10.62], [-4.24, -6.95, 10.63], [-8.4, -2.77, 12.58], [-5.57, -5.58, 12.58], [-8.41, -5.54, 12.58], [-5.63, -2.74, 12.58], [-4.21, -6.94, 14.55], [-8.39, -0.0, 14.55], [-5.55, -8.39, 14.55], [-7.04, -1.34, 14.55], [-9.82, -4.13, 14.55], [-7.02, -4.14, 14.56], [-5.59, -5.57, 16.53], [-8.38, -2.79, 16.53], [-5.63, -2.75, 16.53], [-8.41, -5.54, 16.53], [-7.02, -4.14, 18.49], [-5.55, -8.39, 18.5], [-8.39, -0.0, 18.5], [-9.82, -4.13, 18.5], [-7.04, -1.34, 18.5], [-4.21, -6.94, 18.5], [-8.39, -2.77, 20.44], [-5.57, -5.54, 20.45], [-8.43, -5.55, 20.43], [-5.62, -2.73, 20.42], [-4.22, -6.96, 22.45], [-2.79, -5.55, 22.47], [-5.55, -8.35, 22.45], [-7.03, -1.35, 22.4], [-9.83, -4.14, 22.47], [-7.0, -4.17, 22.39], [-5.57, -5.5, 24.38], [-8.37, -2.76, 24.2], [-5.67, -2.76, 24.32], [-8.39, -5.52, 24.34], [-6.03, -10.65, 36.53], [-1.97, 0.91, 34.22], [-6.03, -10.66, 32.01], [-2.0, 0.9, 29.79], [-6.04, -10.65, 27.67], [-3.1, -0.22, 36.53], [-4.58, 0.16, 34.22], [-3.1, -0.22, 32.01], [-4.55, 0.17, 29.81], [-2.94, -0.09, 26.51], [-9.77, -6.93, 36.53], [-5.72, 4.64, 34.22], [-9.77, -6.93, 32.01], [-5.74, 4.62, 29.81], [-9.77, -6.94, 27.56], [-1.23, -2.08, 36.53], [-2.71, -1.7, 34.22], [-1.23, -2.09, 32.01], [-2.71, -1.67, 29.77], [-1.25, -2.04, 27.46], [-3.83, -2.83, 36.53], [-5.31, -2.45, 34.22], [-3.83, -2.83, 32.01], [-5.3, -2.45, 29.78], [-3.83, -2.78, 27.51], [-7.9, -8.79, 36.53], [-3.85, 2.77, 34.22], [-7.9, -8.8, 32.01], [-3.84, 2.76, 29.8], [-7.89, -8.81, 27.57], [-4.97, 1.65, 36.53], [-6.45, 2.03, 34.22], [-4.97, 1.64, 32.01], [-6.45, 2.03, 29.76], [-4.9, 1.62, 27.51], [-7.58, 0.9, 36.53], [-3.44, -4.31, 34.22], [-7.58, 0.9, 32.01], [-3.42, -4.29, 29.81], [-7.58, 0.92, 27.49], [-4.56, -5.44, 36.53], [-6.04, -5.06, 34.22], [-4.56, -5.44, 32.01], [-6.06, -5.07, 29.81], [-4.57, -5.45, 27.63], [-5.7, -0.96, 36.53], [-7.19, -0.58, 34.22], [-5.71, -0.97, 32.01], [-7.2, -0.58, 29.81], [-5.67, -0.94, 27.64], [-8.31, -1.71, 36.53], [-4.17, -6.92, 34.22], [-8.31, -1.71, 32.01], [-4.2, -6.96, 29.77], [-8.36, -1.7, 27.51], [-5.3, -8.05, 36.53], [-6.78, -7.66, 34.22], [-5.3, -8.05, 32.01], [-6.75, -7.68, 29.79], [-5.45, -8.24, 26.5], [-6.44, -3.57, 36.53], [-7.92, -3.19, 34.22], [-6.44, -3.58, 32.01], [-7.93, -3.19, 29.78], [-6.45, -3.57, 27.47], [-9.04, -4.32, 36.53], [-4.9, -9.53, 34.22], [-9.04, -4.32, 32.01], [-4.9, -9.5, 29.79], [-9.09, -4.29, 27.46], [-7.17, -6.18, 36.53], [-8.65, -5.8, 34.22], [-7.17, -6.19, 32.01], [-8.65, -5.79, 29.76], [-7.14, -6.24, 27.52]], "relaxed_positions_A": [[-4.3, -1.38, 6.67], [-2.73, 0.03, 6.79], [-5.51, -2.77, 6.78], [-1.53, -1.35, 6.69], [-4.28, -4.12, 6.68], [-7.13, 1.43, 6.67], [-5.6, 0.03, 8.59], [-2.76, -2.76, 8.51], [-5.68, 2.84, 8.64], [-2.83, -5.55, 8.65], [-7.08, 1.44, 10.61], [-5.53, -2.78, 10.64], [-2.75, 0.02, 10.64], [-4.27, -4.14, 10.63], [-1.47, -1.34, 10.62], [-4.27, -1.36, 10.63], [-2.81, -2.77, 12.58], [-5.6, 0.01, 12.58], [-2.82, -5.54, 12.58], [-5.66, 2.85, 12.58], [-4.24, -1.35, 14.55], [-2.79, -0.0, 14.55], [-5.58, -2.8, 14.55], [-1.45, -1.34, 14.55], [-4.23, -4.13, 14.55], [-7.05, 1.45, 14.56], [-5.62, 0.02, 16.53], [-2.79, -2.79, 16.53], [-5.66, 2.84, 16.53], [-2.82, -5.54, 16.53], [-7.05, 1.45, 18.49], [-5.58, -2.8, 18.5], [-2.79, -0.0, 18.5], [-4.23, -4.13, 18.5], [-1.45, -1.34, 18.5], [-4.24, -1.35, 18.5], [-2.81, -2.78, 20.44], [-5.65, 0.01, 20.44], [-2.84, -5.55, 20.43], [-5.65, 2.86, 20.44], [-4.21, -1.34, 22.47], [-2.82, 0.01, 22.43], [-5.6, -2.77, 22.48], [-1.45, -1.33, 22.47], [-4.22, -4.15, 22.42], [-7.03, 1.43, 22.4], [-5.67, 0.02, 24.4], [-2.8, -2.78, 24.2], [-5.69, 2.83, 24.34], [-2.8, -5.52, 24.32], [-4.33, 4.21, 6.67], [-8.29, -5.56, 6.79], [-5.53, 2.83, 6.78], [-7.1, -6.94, 6.69], [-4.31, 1.48, 6.68], [-1.54, 1.43, 6.67], [-5.54, -11.15, 8.59], [-8.32, -8.35, 8.51], [-5.62, -8.35, 8.64], [-2.86, 0.04, 8.65], [-1.49, 1.44, 10.61], [-5.56, 2.81, 10.64], [-8.31, -5.57, 10.64], [-4.3, 1.45, 10.63], [-7.04, -6.93, 10.62], [-4.3, 4.23, 10.63], [-2.83, 2.82, 12.58], [-0.01, 0.01, 12.58], [-2.85, 0.05, 12.58], [-5.6, -8.33, 12.58], [-4.27, 4.25, 14.55], [-8.36, -5.59, 14.55], [-5.6, 2.79, 14.55], [-7.01, -6.93, 14.55], [-4.26, 1.46, 14.55], [-1.46, 1.45, 14.56], [-0.02, 0.02, 16.53], [-2.82, 2.8, 16.53], [-5.6, -8.34, 16.53], [-2.84, 0.06, 16.53], [-1.46, 1.45, 18.49], [-5.6, 2.79, 18.5], [-8.36, -5.59, 18.5], [-4.26, 1.46, 18.5], [-7.01, -6.93, 18.5], [-9.8, -6.94, 18.5], [-8.38, -8.35, 20.45], [-11.13, -5.62, 20.45], [-2.82, 0.06, 20.51], [-5.61, -8.37, 20.51], [-4.26, 4.23, 22.44], [-8.36, -5.57, 22.5], [-5.62, 2.8, 22.5], [-6.99, -6.96, 22.49], [-4.23, 1.43, 22.49], [-1.46, 1.45, 22.58], [-11.15, -5.59, 24.41], [-8.38, -8.35, 24.23], [-5.52, -8.31, 24.57], [-2.87, -0.03, 24.58], [-4.27, -6.97, 6.67], [-8.32, 0.03, 6.79], [-5.48, -8.36, 6.78], [-7.12, -1.35, 6.69], [-9.87, -4.12, 6.68], [-7.1, -4.16, 6.67], [-5.57, -5.56, 8.59], [-8.35, -2.76, 8.51], [-5.65, -2.75, 8.64], [-8.42, -5.55, 8.65], [-7.05, -4.16, 10.61], [-5.5, -8.37, 10.64], [-8.34, 0.02, 10.64], [-9.86, -4.14, 10.63], [-7.07, -1.34, 10.62], [-4.24, -6.95, 10.63], [-8.4, -2.77, 12.58], [-5.57, -5.58, 12.58], [-8.41, -5.54, 12.58], [-5.63, -2.74, 12.58], [-4.21, -6.94, 14.55], [-8.39, -0.0, 14.55], [-5.55, -8.39, 14.55], [-7.04, -1.34, 14.55], [-9.82, -4.13, 14.55], [-7.02, -4.14, 14.56], [-5.59, -5.57, 16.53], [-8.38, -2.79, 16.53], [-5.63, -2.75, 16.53], [-8.41, -5.54, 16.53], [-7.02, -4.14, 18.49], [-5.55, -8.39, 18.5], [-8.39, -0.0, 18.5], [-9.82, -4.13, 18.5], [-7.04, -1.34, 18.5], [-4.21, -6.94, 18.5], [-8.39, -2.77, 20.44], [-5.57, -5.53, 20.44], [-8.42, -5.55, 20.44], [-5.61, -2.73, 20.43], [-4.22, -6.97, 22.46], [-2.78, -5.56, 22.48], [-5.55, -8.36, 22.43], [-7.03, -1.35, 22.41], [-9.83, -4.14, 22.47], [-7.0, -4.16, 22.4], [-5.57, -5.51, 24.4], [-8.38, -2.77, 24.19], [-5.67, -2.76, 24.33], [-8.39, -5.52, 24.34], [-6.02, -10.65, 36.6], [-1.97, 0.92, 34.29], [-6.02, -10.65, 32.07], [-1.98, 0.91, 29.83], [-6.03, -10.66, 27.7], [-3.09, -0.21, 36.6], [-4.57, 0.17, 34.29], [-3.09, -0.21, 32.07], [-4.55, 0.17, 29.86], [-2.93, -0.11, 26.54], [-9.77, -6.92, 36.6], [-5.72, 4.64, 34.29], [-9.77, -6.92, 32.07], [-5.73, 4.63, 29.85], [-9.76, -6.94, 27.62], [-1.22, -2.07, 36.6], [-2.7, -1.69, 34.29], [-1.22, -2.08, 32.07], [-2.71, -1.67, 29.82], [-1.25, -2.04, 27.53], [-3.82, -2.82, 36.6], [-5.31, -2.44, 34.29], [-3.83, -2.82, 32.07], [-5.3, -2.45, 29.82], [-3.8, -2.79, 27.58], [-7.89, -8.78, 36.6], [-3.84, 2.78, 34.29], [-7.9, -8.79, 32.07], [-3.84, 2.76, 29.84], [-7.87, -8.8, 27.62], [-4.97, 1.65, 36.6], [-6.45, 2.04, 34.29], [-4.97, 1.65, 32.07], [-6.45, 2.03, 29.79], [-4.89, 1.6, 27.57], [-7.57, 0.91, 36.6], [-3.43, -4.3, 34.29], [-7.57, 0.9, 32.07], [-3.42, -4.3, 29.86], [-7.59, 0.9, 27.54], [-4.56, -5.43, 36.6], [-6.04, -5.05, 34.29], [-4.56, -5.43, 32.07], [-6.05, -5.06, 29.84], [-4.55, -5.44, 27.67], [-5.7, -0.95, 36.6], [-7.18, -0.57, 34.29], [-5.7, -0.96, 32.07], [-7.19, -0.58, 29.83], [-5.63, -0.93, 27.67], [-8.3, -1.7, 36.6], [-4.16, -6.91, 34.29], [-8.3, -1.7, 32.07], [-4.19, -6.95, 29.81], [-8.36, -1.72, 27.57], [-5.29, -8.04, 36.6], [-6.77, -7.66, 34.29], [-5.29, -8.04, 32.07], [-6.75, -7.67, 29.84], [-5.46, -8.29, 26.52], [-6.43, -3.56, 36.6], [-7.91, -3.18, 34.29], [-6.43, -3.57, 32.07], [-7.93, -3.2, 29.82], [-6.43, -3.56, 27.53], [-9.04, -4.31, 36.6], [-4.9, -9.52, 34.29], [-9.04, -4.31, 32.07], [-4.9, -9.5, 29.83], [-9.08, -4.29, 27.52], [-7.16, -6.17, 36.6], [-8.64, -5.79, 34.29], [-7.16, -6.18, 32.07], [-8.65, -5.8, 29.8], [-7.12, -6.25, 27.58]], "largest_force_eV_per_A": 0.037}, "notes_on_the_results": {"known_limit": "Against measurements of liquid metals on crystals with a gap, this method's works of separation did worse than predicting no change. They are those of ideal, clean faces, and can be many times the measured ones, above all on diamond, SiC and nitrides. Our DFT code often warns that a k-mesh, which is shifted off Γ, lacks the crystal's symmetry. For 107 bulk crystals with that warning, the HSE06 gaps were within 0.1 eV of VASP's. Its effect on the slabs is untested. "}, "run_times": ["structure search with the learned potential PET-MAD and D3 (225 atoms): 711 s on 16 vCPUs (AMD EPYC).", "r²SCAN+rVV10 potentials and edges of a bulk crystal in our DFT code (10 atoms): 10 s on 16 vCPUs (AMD EPYC).", "HSE06 band edges of a bulk crystal in our DFT code (10 atoms): 11 s on 16 vCPUs (AMD EPYC).", "r²SCAN+rVV10 relaxation of a slab in our DFT code, 5 runs (75 to 225 atoms): 35 to 1,127 s each on 16 vCPUs (AMD EPYC, Intel Xeon).", "r²SCAN+rVV10 single point of a slab in our DFT code, 2 runs (225 atoms): 306 to 325 s each on 60 vCPUs (AMD EPYC).", "r²SCAN+rVV10 single point of a slab in our DFT code, 3 runs (75 to 150 atoms): 70 to 459 s each on 16 vCPUs (Intel Xeon)."]}